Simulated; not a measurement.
{"film": "amorphous In₂O₃", "defect": "one added O", "series": "Added O atoms in amorphous In₂O₃, from site to site", "method": "Plane-wave PAW DFT in our DFT code, at the one k-point (¼, ¼, ¼) and at the film's own fixed lattice. r²SCAN found the structures, with the middle of a smooth cutoff at 330 eV in the searches and then at 540 eV. HSE06, DD-PBE0 and HISS are single points at those structures, at 510 eV. DD-PBE0 has 1/ε∞ = 0.243 of exact exchange, by the film's calculated ε∞, and HISS is a double range-separated hybrid. An even number of electrons was relaxed without spin, and then tested for a lower magnetic state in r²SCAN, but in the hybrids only at a peroxide's saddles with a narrow gap. \"HSE06, relaxed\" is no single point, but has each structure converged again in HSE06. At each charge DFT relaxed starting structures about the site. Where a first round of those gave a form of the wanted sort, with an even number of electrons, a learned potential proposed more. The lowest form of that sort was taken, which needn't be the lowest in the cell. Where hops were searched, it then settled, step by step, into any lower minimum that it reaches with its charge kept, either over less than 0.2 eV or, if that minimum is no hop away, by a way no higher than its lowest hop. The film wasn't annealed about it. At −2 the added O is an oxide ion like the rest, and is taken to be the one that is left over when all O are matched to the perfect film's sites by the least movement. At 0 two O are bonded, as a peroxide. The first starts lay within about 3.5 Å of the chosen O, and were followed wherever they relaxed to. The charge −1, which has one hole within 4.2 Å of the added O, was searched from their forms. A single hole counts as trapped if two atoms have at least 0.45 of its spin in r²SCAN, by Hirshfeld's moments. r²SCAN tends to spread a hole, and to distort the film too little about it. It may find none where a hybrid would, and the hybrids' single points may bind one too weakly. That, or a missed form, would make the correlation energy U too low. So a hole was also relaxed in HSE06 directly, with the metals pushed back from one O near the defect, and the spin set there. It began from r²SCAN's lowest minimum, or from the form with no hole, and r²SCAN's starts may include its result. In \"HSE06, relaxed\", levels and comparisons between sites take the lower of the two forms, unless that hole went over 4.2 Å away. Where it's over 0.1 eV the lower, those comparisons leave out the other methods' values that involve this charge, as a film's means always do. They leave out those values in every method where HSE06's hole didn't stay at the defect, and r²SCAN's lies over 0.2 eV above one that spread or went elsewhere. A hop moves the defect by over 1.5 Å, or changes which anions are bonded to each other. It keeps its charge all the way, and in r²SCAN has a barrier back of at least 0.15 eV. Ways on which the charge leaves for a band weren't aimed at, and don't count. An oxide ion often moves by pushing on the next, so any O within 3 Å of it may make that move. But where the spare's own place moves no more than 1.5 Å, it's called a rearrangement, and isn't ranked among the ion's hops. A peroxide's paths were searched without spin, so a lower one on which its two holes part would be missed. A hop's barrier is r²SCAN's highest saddle over the start, with no zero-point energy or correction for images. Where it has several, those within 0.1 eV of that one were tested too, and some lower ones, as where its prefactor is large. So was every saddle at which a peroxide's bond is over 1.6 Å long, or shared with a third O, as the hybrids raise those. Its rate adds the waiting time over any of them that lengthens the wait by a quarter or more in some method. An untested one may still be the slowest. A rate is along that one way, and counts no time in any minimum but the start. A hop's end may fall further. A single hop may be undone, so these aren't the activation energies of diffusion. Climbing-image nudged elastic bands (NEBs) ran towards the likeliest neighbouring minima. A saddle was sought at each hump, and any that converged was relaxed down both sides, until saddles, or NEBs with no hump, joined the two ends, or a few rounds had run. The lowest hops found are given, with each sort of end in turn. Rates are from harmonic transition-state theory with quantum modes and no thermal expansion, times Skodje and Truhlar's tunnelling factor for a parabolic barrier. A prefactor is one saddle's rate divided by exp(−barrier/kT), so it includes the zero-point energy, which the barrier leaves out. Every method's rate has r²SCAN's prefactor, in which any other mode within 15 cm⁻¹ of zero counts as 15. The modes are the whole cell's, at the lower cutoff. Structures and charges are r²SCAN's. A way that was still unjoined after a few rounds of NEBs was dropped, unless those put it under every joined hop, in which case more were run. In, Ga and Zn count as bonded to O, F or N within 2.65, 2.35 and 2.5 Å, and to Cl within 0.35 more. Two anions are bonded within 2.1 Å, or 2.3 with Cl. A metal's count of O leaves out an added O₂. Its bond to O is broken or made if it passes that length by 0.15 Å on both sides.", "film's_making": "The film is modelled by 7 cubic, periodic and stoichiometric cells of 180 atoms, with no surface and no hydrogen of their own. A learned potential cooled each from a melt, at 30 K/ps from 1,900 to 700 K, at no pressure. Most compositions were cooled more slowly, but those like this one then tend to crystallise. 5 more of this film's cells were dropped for beginning to crystallise. r²SCAN relaxed the cells to zero pressure, though a cube keeps a shear stress of about 1 GPa, and aged them: it put a vacancy (neutral, and +2) or a proton at each O, or a hydride beside each metal atom, relaxed, undid that and relaxed again, and kept any form that was over 0.04 eV lower with no O–O or metal–metal bond. A wider search can still find lower ones. A sputtered or ALD film isn't made so, and its structure may differ.", "known_errors": "At 14 sites of seven such defects in two compositions, r²SCAN's search was repeated with about twice the starts and paths. Two, of F and Cl in an O's place, found lower starts and hadn't ended. Of the others' 14 lowest barriers, eight stayed within 0.05 eV, and six fell, by 3 to 23%, so a lower hop is often missed. Converged again in cells four times as large, in r²SCAN at the lower cutoff, 13 barriers moved by 0.06 eV (root mean square; 4% of their mean), and one of them by about 20%. Another, which moves 26 atoms, didn't converge there. At the same structures, 94 r²SCAN barriers, none of them O₂'s, differed in VASP by 0.05 eV (root mean square; 4% of their mean), and the oxide ion's by 9%. Against the RPA at the same structures, 131 barriers of F, Cl, N₂ and the oxide ion differed by 8% in r²SCAN, 4% in HSE06, 5% in DD-PBE0 and 14% in HISS (root mean squares, over their mean of 1.3 eV). But 31 of a peroxide were on average 5% under the RPA's in r²SCAN, and 28% over it in HSE06, 33% in DD-PBE0 and 55% in HISS. These defects' prefactors weren't tested, and nor was the harmonic approximation.", "lab_check": "We know of no measured barrier or rate that is surely this defect's, so these values are unchecked.", "cell": {"atoms": "In72 O108", "side_Å": 13.46, "film's_density_g/cm³": 6.77}, "site": "cell 3, site 100, an O that was chosen at random, apart from its cell's others", "charges": [{"charge": "−2", "start": {"it_is": "an oxide ion", "its_anions": [{"atom": "O", "its_metals_(and_how_many_O_each_has)": "In at 2.16 Å (5 O), In at 2.17 Å (5 O), In at 2.20 Å (6 O), In at 2.25 Å (6 O)", "Bader_charge_e": -1.28}]}, "other_charges'_lowest_forms,_with_electrons_at_the_conduction_edge": {"0": {"away_Å": 8.8, "over_this_start,_with_that_move_but_no_barrier_eV": {"r²SCAN": 0.8, "HSE06": 1.05, "DD-PBE0": 1.59, "HISS": 1.97, "HSE06, relaxed": 1.12}}, "−1": {"away_Å": 0.2, "over_this_start,_with_that_move_but_no_barrier_eV": {"r²SCAN": 0.78, "HSE06": 1.15, "DD-PBE0": 1.43, "HISS": 1.73, "HSE06, relaxed": 1.16}}}, "search": "64 relaxations at neighbouring places, 41 NEBs and 48 saddles, some of which may be the same", "hops": [{"hop": "the spare oxide ion moves on", "the_spare's_place_moves,_whichever_O_takes_it,_by_Å": 3.62, "saddles_on_the_way": 5, "film's_change": {"furthest_move": "O by 2.34 Å", "move_over_0.5_Å": "16 O and 6 In", "bonds_broken": "14 In–O", "bonds_made": "14 In–O"}, "saddle": {"its_unstable_mode_moves_most": "In", "moving_O's_metals": "In at 2.07 Å (5 O), In at 2.08 Å (5 O), In at 2.11 Å (6 O)", "imaginary_wavenumber_cm⁻¹": 25}, "end": {"it_is": "an oxide ion", "its_anions": [{"atom": "O", "its_metals_(and_how_many_O_each_has)": "In at 2.06 Å (5 O), In at 2.13 Å (6 O), In at 2.22 Å (7 O), In at 2.31 Å (6 O)", "Bader_charge_e": -1.28}]}, "end_over_the_start_eV": {"r²SCAN": 0.34, "HSE06": 0.66, "DD-PBE0": 0.64, "HISS": 0.99, "HSE06, relaxed": 0.6}, "barrier_eV": {"r²SCAN": 0.57}, "barrier's_range_across_methods": {"eV": 0.26, "percent_of_their_mean": 38}, "zero-point_change_eV": -0.05, "other_saddles_that_slow_it": [{"over_r²SCAN's_highest_eV": {"r²SCAN": -0.02, "HSE06": 0.23, "DD-PBE0": 0.22, "HISS": 0.48}, "imaginary_wavenumber_cm⁻¹": 55, "zero-point_change_eV": -0.14, "prefactor_THz": {"100 °C": 15000.0, "250 °C": 9300.0, "400 °C": 7600.0}}, {"over_r²SCAN's_highest_eV": {"r²SCAN": -0.07, "HSE06": 0.11, "DD-PBE0": 0.1, "HISS": 0.29}, "imaginary_wavenumber_cm⁻¹": 40, "zero-point_change_eV": -0.11, "prefactor_THz": {"100 °C": 580.0, "250 °C": 400.0, "400 °C": 340.0}}, {"over_r²SCAN's_highest_eV": {"r²SCAN": -0.15, "HSE06": 0.0, "DD-PBE0": 0.0, "HISS": 0.18}, "imaginary_wavenumber_cm⁻¹": 40, "zero-point_change_eV": -0.1, "prefactor_THz": {"100 °C": 650.0, "250 °C": 460.0, "400 °C": 400.0}}], "rates": {"100 °C": {"prefactor_THz": 110.0, "log10_of_the_rate_per_second": {"r²SCAN": 6.3, "HSE06": 3.4, "DD-PBE0": 3.7, "HISS": -1.7}, "range_in_decades": 8.0}, "250 °C": {"prefactor_THz": 100.0, "log10_of_the_rate_per_second": {"r²SCAN": 8.4, "HSE06": 6.5, "DD-PBE0": 6.7, "HISS": 3.1}, "range_in_decades": 5.3}, "400 °C": {"prefactor_THz": 96.0, "log10_of_the_rate_per_second": {"r²SCAN": 9.6, "HSE06": 8.2, "DD-PBE0": 8.3, "HISS": 5.7}, "range_in_decades": 3.9}}, "notes": ["At the saddle, a run in relaxed HSE06 failed.", "Its rates count the other saddles given too, while the barrier and the prefactor beside them are those of r²SCAN's highest alone. A height over it is from single points at both saddles, as the search left them, with spin tested only at a narrow gap.", "Much of the cell rearranges on the way, so its barrier and prefactor may depend strongly on the cell's size."]}, {"hop": "the spare oxide ion moves on", "the_spare's_place_moves,_whichever_O_takes_it,_by_Å": 4.38, "saddles_on_the_way": 3, "film's_change": {"furthest_move": "O by 2.49 Å", "move_over_0.5_Å": "6 O and 2 In", "bonds_broken": "7 In–O", "bonds_made": "6 In–O"}, "saddle": {"its_unstable_mode_moves_most": "O", "moving_O's_metals": "In at 2.11 Å (5 O), In at 2.16 Å (6 O), In at 2.39 Å (6 O)", "atoms_within_3.5_Å_of_the_moving_O_xyz": "O 0.00 0.00 0.00; In 1.51 -1.22 -0.83; In -0.23 2.00 -0.78; In -0.87 0.69 2.12; O 0.06 -2.66 0.20; In -1.88 -1.87 -0.36; O 1.29 2.36 0.65; O -1.89 2.01 0.78; O -2.53 -0.56 1.50; O 0.40 -1.68 -2.62; O -1.36 1.43 -2.49; O 0.28 -0.55 3.29; In 0.59 -2.42 2.24", "imaginary_wavenumber_cm⁻¹": 57}, "end": {"it_is": "an oxide ion", "its_anions": [{"atom": "O", "its_metals_(and_how_many_O_each_has)": "In at 2.11 Å (6 O), In at 2.12 Å (6 O), In at 2.19 Å (5 O), In at 2.29 Å (6 O)", "Bader_charge_e": -1.28}]}, "end_over_the_start_eV": {"r²SCAN": 0.36, "HSE06": 0.5, "DD-PBE0": 0.49, "HISS": 0.66, "HSE06, relaxed": 0.49}, "barrier_eV": {"r²SCAN": 0.85, "HSE06": 1.03, "DD-PBE0": 1.02, "HISS": 1.23, "HSE06, relaxed": 1.03}, "barrier's_range_across_methods": {"eV": 0.37, "percent_of_their_mean": 36}, "zero-point_change_eV": -0.06, "other_saddles_that_slow_it": [{"over_r²SCAN's_highest_eV": {"r²SCAN": -0.02, "HSE06": -0.02, "DD-PBE0": -0.02, "HISS": -0.02}, "imaginary_wavenumber_cm⁻¹": 51, "zero-point_change_eV": -0.06, "prefactor_THz": {"100 °C": 35.0, "250 °C": 29.0, "400 °C": 26.0}}], "rates": {"100 °C": {"prefactor_THz": 16.0, "log10_of_the_rate_per_second": {"r²SCAN": 1.6, "HSE06": -0.8, "DD-PBE0": -0.6, "HISS": -3.4, "HSE06, relaxed": -0.8}, "range_in_decades": 5.0}, "250 °C": {"prefactor_THz": 13.0, "log10_of_the_rate_per_second": {"r²SCAN": 4.8, "HSE06": 3.1, "DD-PBE0": 3.2, "HISS": 1.2, "HSE06, relaxed": 3.1}, "range_in_decades": 3.6}, "400 °C": {"prefactor_THz": 12.0, "log10_of_the_rate_per_second": {"r²SCAN": 6.5, "HSE06": 5.2, "DD-PBE0": 5.3, "HISS": 3.8, "HSE06, relaxed": 5.2}, "range_in_decades": 2.8}}, "notes": ["Its rates count the other saddle given too, while the barrier and the prefactor beside them are those of r²SCAN's highest alone. A height over it is from single points at both saddles, as the search left them, with spin tested only at a narrow gap. Relaxed HSE06 takes HSE06's."]}], "barriers_of_the_other_hops_that_were_found,_in_r²SCAN_at_the_lower_cutoff_eV": [1.54, 1.58, 1.68, 1.76, 2.17, 2.46, 3.21], "notes": ["The search also has a saddle that r²SCAN converged from a structure to which HSE06 had carried a higher one.", "While its hops were searched, it settled 0.86 eV under the first search's lowest form, in r²SCAN, and they start from there.", "r²SCAN's search also met a minimum 0.12 eV under the start, with the defect 7.1 Å away and 22 of the atoms moved by over 0.5 Å. That may be a gain of the film's own."]}, {"charge": "0", "start": {"it_is": "a peroxide ion", "bonds": ["O–O at 1.483 Å"], "its_anions": [{"atom": "O", "its_metals_(and_how_many_O_each_has)": "In at 2.20 Å (6 O), In at 2.49 Å (7 O), In at 2.58 Å (6 O), In at 2.65 Å (7 O)", "Bader_charge_e": -0.71}, {"atom": "O", "its_metals_(and_how_many_O_each_has)": "In at 2.21 Å (6 O), In at 2.27 Å (7 O), In at 2.31 Å (5 O)", "Bader_charge_e": -0.73}]}, "other_charges'_lowest_forms,_with_electrons_at_the_conduction_edge": {"−1": {"away_Å": 8.7, "over_this_start,_with_that_move_but_no_barrier_eV": {"r²SCAN": -0.02, "HSE06": 0.1, "DD-PBE0": -0.16, "HISS": -0.24, "HSE06, relaxed": 0.03}}, "−2": {"away_Å": 8.8, "over_this_start,_with_that_move_but_no_barrier_eV": {"r²SCAN": -0.8, "HSE06": -1.05, "DD-PBE0": -1.59, "HISS": -1.97, "HSE06, relaxed": -1.12}}}, "search": "36 relaxations at neighbouring places, 16 NEBs and 21 saddles, some of which may be the same", "hops": [{"hop": "the O–O bond passes to another pair of O", "saddles_on_the_way": 1, "film's_change": {"furthest_move": "O by 1.72 Å", "move_over_0.5_Å": "1 O", "bonds_broken": "2 In–O", "bonds_made": "1 In–O"}, "saddle": {"its_unstable_mode_moves_most": "O", "bonds": ["O–O at 2.025 Å", "O–O at 1.948 Å"], "its_anions": [{"atom": "O", "its_metals_(and_how_many_O_each_has)": "In at 2.11 Å (6 O), In at 2.16 Å (6 O), In at 2.29 Å (6 O)", "Bader_charge_e": -1.07}, {"atom": "O", "its_metals_(and_how_many_O_each_has)": "In at 2.12 Å (6 O), In at 2.20 Å (6 O), In at 2.35 Å (7 O)", "Bader_charge_e": -0.72}, {"atom": "O", "its_metals_(and_how_many_O_each_has)": "In at 2.19 Å (6 O), In at 2.25 Å (5 O), In at 2.29 Å (6 O), In at 2.48 Å (7 O)", "Bader_charge_e": -1.04}], "moving_O's_metals": "In at 2.12 Å (6 O), In at 2.20 Å (6 O), In at 2.35 Å (7 O)", "atoms_within_3.5_Å_of_the_moving_O_xyz": "O 0.00 0.00 0.00; O -0.01 -1.71 -0.93; O 0.66 1.50 1.19; In 1.17 -1.44 1.01; In 1.05 1.72 -0.88; In -2.12 -1.00 0.15; O -0.85 -1.97 1.68; O -2.26 0.67 1.64; O 2.88 -0.53 0.04; O 1.06 0.59 -2.70; O -0.88 2.35 -1.59; O -2.64 0.31 -1.43; In -1.13 0.82 -3.11; In 1.10 -1.60 -2.82; In -2.66 2.17 -0.27; O 1.73 -0.75 2.89", "imaginary_wavenumber_cm⁻¹": 312}, "end": {"it_is": "a peroxide ion", "bonds": ["O–O at 1.503 Å"], "its_anions": [{"atom": "O", "its_metals_(and_how_many_O_each_has)": "In at 2.14 Å (6 O), In at 2.18 Å (6 O)", "Bader_charge_e": -0.7}, {"atom": "O", "its_metals_(and_how_many_O_each_has)": "In at 2.19 Å (6 O), In at 2.30 Å (6 O), In at 2.31 Å (6 O)", "Bader_charge_e": -0.77}]}, "end_over_the_start_eV": {"r²SCAN": 0.31, "HSE06": 0.27, "DD-PBE0": 0.28, "HISS": 0.24, "HSE06, relaxed": 0.25}, "barrier_eV": {"r²SCAN": 1.04, "HSE06, relaxed": 1.4}, "barrier's_range_across_methods": {"eV": 0.66, "percent_of_their_mean": 47}, "zero-point_change_eV": -0.02, "rates": {"100 °C": {"prefactor_THz": 13.0, "log10_of_the_rate_per_second": {"r²SCAN": -0.9, "HSE06": -6.0, "DD-PBE0": -6.1, "HISS": -9.8, "HSE06, relaxed": -5.8}, "range_in_decades": 8.9}, "250 °C": {"prefactor_THz": 12.0, "log10_of_the_rate_per_second": {"r²SCAN": 3.1, "HSE06": -0.5, "DD-PBE0": -0.7, "HISS": -3.3, "HSE06, relaxed": -0.4}, "range_in_decades": 6.4}, "400 °C": {"prefactor_THz": 11.0, "log10_of_the_rate_per_second": {"r²SCAN": 5.3, "HSE06": 2.5, "DD-PBE0": 2.4, "HISS": 0.4, "HSE06, relaxed": 2.6}, "range_in_decades": 4.9}}}], "barriers_of_the_other_hops_that_were_found,_in_r²SCAN_at_the_lower_cutoff_eV": [1.19, 1.37, 1.47, 1.47, 1.53, 1.6, 1.6, 1.87], "notes": ["In r²SCAN, HSE06, DD-PBE0, HISS and relaxed HSE06, another charge's lowest form lies under the top of every hop that was found, so it may sooner change its charge in a film that has free electrons. Doing so in place may take more."]}], "note_on_the_runs": "A run of rough relaxations has up to four, with the time of all and the steps of the longest.", "run_times": ["rough r²SCAN relaxations of a search, in our DFT code, 27 runs (181 atoms): 306 to 2,174 s each on 4 vCPUs (AMD EPYC, AMD EPYC 9755, Intel Xeon).", "rough r²SCAN bands, with their saddles and descents, in our DFT code, 57 runs (181 atoms): 214 to 6,419 s each on 4 vCPUs (AMD EPYC, AMD EPYC 9755, Intel Xeon).", "r²SCAN saddle search and single point, in our DFT code, 4 runs (181 atoms): 345 to 451 s each on 8 vCPUs (AMD EPYC, Intel Xeon).", "HSE06 saddle search and single point, in our DFT code, 3 runs (181 atoms): 33 to 62 s each on one H100.", "a rough r²SCAN saddle and its descents, in our DFT code (181 atoms): 467 s on 4 vCPUs (AMD EPYC).", "single points in HSE06, DD-PBE0, HISS, with the search for lower states, in our DFT code, 6 runs (181 atoms): 38 to 51 s each on one H100.", "r²SCAN relaxation and single point, in our DFT code, 3 runs (181 atoms): 216 to 259 s each on 8 vCPUs (AMD EPYC).", "HSE06 relaxation and single point, in our DFT code, 3 runs (181 atoms): 21 to 23 s each on one H100.", "the whole cell's rough r²SCAN force constants, by finite differences, in our DFT code, 9 runs (181 atoms): 221 to 273 s each on one H100.", "single points in r²SCAN, HSE06, DD-PBE0, HISS, with the search for lower states, in our DFT code, 6 runs (181 atoms): 40 to 62 s each on one H100."]}